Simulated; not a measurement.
{"formula": "La2Tc2Br", "space_group": "P6_3/mmc", "property": "plasma frequency and Fermi velocity", "method": {"name": "r²SCAN+rVV10", "program": "The DFT code and BoltzTraP2 26.3.1", "known_error": "In our tests on 28 metals, its plasma frequencies missed the measured ones by 13% in the median and were mostly too high, most of all in the magnets Fe and FeSn, at 1.7 and 2.6 times the measured."}, "notes": ["BoltzTraP2 interpolated the bands from 500 irreducible k-points. The sums over the Fermi surface are at 300 K, without spin–orbit coupling. The plasma frequency is Drude's, unscreened. All electrons are taken to have one mean free path λ, which isn't calculated. Correlations that make electrons heavier are left out."], "values": {"plasma_frequency_eV": 2.03, "rms_fermi_velocity_1e5_m_per_s": 3.11, "resistivity_times_mean_free_path_1e-16_ohm_m2": 38.4, "lowest_plasma_frequency_eV": 0.58, "highest_plasma_frequency_eV": 2.46, "resistivity_times_mean_free_path_along_best_axis_1e-16_ohm_m2": 26.7, "resistivity_times_mean_free_path_along_worst_axis_1e-16_ohm_m2": 319}, "structure": {"cell": {"a": 4.127, "c": 17.778}, "sites": [["La", "4e", 0, 0, 0.118], ["Tc", "4f", "1/3", "2/3", 0.5179], ["Br", "2c", "1/3", "2/3", 0.25]], "relaxed_in": "r²SCAN+rVV10", "starting_structure": "a guess, made by putting other elements into another crystal's structure, and relaxing or resizing it with learned potentials"}, "ground_state": {"method": "r²SCAN+rVV10", "program": "dft", "energy_above_hull_meV_per_atom": 0, "magnetic_order": "none"}, "notes_on_the_results": {"notes": ["The plasma frequency is 2.46 eV in the ab plane and 0.58 along c, with a root mean square of 2.03. On their own k-mesh, these sums have 0.43 states per eV and atom at the Fermi level.", "The resistivity times λ is 26.7 × 10⁻¹⁶ Ω m² in the ab plane and 319 along c, with a harmonic mean of 38.4."]}, "run_times": {"this_property": ["r²SCAN+rVV10 single point with band energies, 7 runs (10 atoms, 300 k-points): from 12 s (bands at 32 k-points) to 41 s (bands at 320 k-points) on 16 vCPUs (Intel Xeon), summing to 2.7 min.", "BoltzTraP2, band interpolation and Boltzmann transport, 4 runs (10 atoms, 8 bands): from 2 s (32 irreducible k-points) to 4 s (500 irreducible k-points) on 4 vCPUs (AMD EPYC), summing to 13 s.", "Together these used 44 vCPU-minutes."]}}